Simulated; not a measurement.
{"formula": "Ba3Cu3Zn8", "space_group": "Immm", "property": "plasma frequency and Fermi velocity", "method": {"name": "r²SCAN", "program": "The DFT code and BoltzTraP2 26.3.1", "known_error": "In our tests on 28 metals, its plasma frequencies missed the measured ones by 13% in the median and were mostly too high, most of all in the magnets Fe and FeSn, at 1.7 and 2.6 times the measured."}, "notes": ["BoltzTraP2 interpolated the bands from 5924 irreducible k-points. The sums over the Fermi surface are at 300 K, without spin–orbit coupling. The plasma frequency is Drude's, unscreened. All electrons are taken to have one mean free path λ, which isn't calculated. Correlations that make electrons heavier are left out."], "caution": "The crystal's structure or ground state is in some doubt; see the notes after the results.", "structure": {"cell": {"a": 4.374, "b": 11.34, "c": 12.356}, "sites": [["Ba", "2a", 0, 0, 0], ["Ba", "4i", 0, 0, 0.316], ["Cu", "2d", 0.5, 0, 0.5], ["Cu", "4h", 0, 0.2534, 0.5], ["Zn", "8l", 0, 0.288, 0.1], ["Zn", "8l", 0, 0.2993, 0.3067]], "relaxed_in": "r²SCAN", "starting_structure": "a guess, made by putting other elements into a known structure and scaling its cell"}, "values": {"plasma_frequency_eV": 3.87, "rms_fermi_velocity_1e5_m_per_s": 5.03, "resistivity_times_mean_free_path_1e-16_ohm_m2": 18.3, "lowest_plasma_frequency_eV": 2.82, "highest_plasma_frequency_eV": 4.65, "resistivity_times_mean_free_path_along_best_axis_1e-16_ohm_m2": 14.3, "resistivity_times_mean_free_path_along_worst_axis_1e-16_ohm_m2": 26.3}, "ground_state": {"method": "r²SCAN", "program": "dft", "energy_above_hull_meV_per_atom": 72, "magnetic_order": "none"}, "notes_on_the_results": {"notes": ["The plasma frequency is 4.65 eV along c, 3.91 along a and 2.82 along b, with a root mean square of 3.87. On their own k-mesh, these sums have 0.49 states per eV and atom at the Fermi level.", "The resistivity times λ is 14.3 × 10⁻¹⁶ Ω m² along c, 17.9 along a and 26.3 along b, with a harmonic mean of 18.3.", "The remaining notes are on the crystal's structure and ground state.", "The crystal's relaxation moved far from the starting structure."]}, "run_times": {"this_property": ["r²SCAN single point with band energies, 16 runs (14 atoms, 160 k-points): from 14 s (bands at 54 k-points) to 94 s (bands at 320 k-points) on 16 vCPUs, summing to 12 min.", "BoltzTraP2, band interpolation and Boltzmann transport, 5 runs (14 atoms, 9 bands): from 3 s (54 irreducible k-points) to 23 s (2,106 irreducible k-points) on 4 vCPUs (Intel Xeon), summing to 46 s.", "BoltzTraP2, band interpolation and Boltzmann transport (14 atoms, 9 bands, 5,924 irreducible k-points): 3.3 min on 32 vCPUs (AMD EPYC).", "Together these used 5.0 vCPU-hours."]}}